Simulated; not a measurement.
{"series": "Adsorption of HCOOH on Si(111)", "what_changes": "how the surface is ended", "about": "These values are gathered from the members' own records, and the series may have further members that aren't given here. A pair of members is compared in the methods that have both. The methods disagree on it if two put it in opposite orders, each by more than any stated margin, and it's otherwise too close to tell if one is within that margin. Signs are counted likewise. A percentage is null where the mean size is within the margin. Agreement between methods doesn't show that they're right.", "quantities": [{"quantity": "adsorption energy, in eV", "methods_and_checks": ["Plane-wave PAW DFT, with one adsorbate in a periodic slab's cell. A learned potential proposed the poses, r²SCAN+rVV10 relaxed the best, and the other functionals took its lowest structure, which they relaxed again on metals and left as it was elsewhere, so another form may be lower in them. Each value is for the lowest structure found in which the adsorbate stays whole, counted from the clean slab and the free adsorbate, and is negative for binding. A member that reacted in every start, or in effect in its lowest structure, is missing. Reactions weren't searched for and no barrier was calculated, so a member with no remark on a lower product may be only metastable too. Members can also differ in their cell, as each one's coverage shows, and unlike surfaces in their slab's thickness and in how fully they're ended."], "members": [{"member": "Si(111), with one CH₃ on each top Si atom", "note": "0.9 per nm²; no bond to the surface; its class is unchecked against measurements", "r²SCAN+rVV10": -0.23, "rev-vdW-DF2": -0.19, "RPBE-D3": -0.2, "HSE06-D3": -0.22, "ωB97M-V": -0.22}, {"member": "Si(111), with one Cl on each top Si atom", "note": "0.9 per nm²; no bond to the surface; its class is unchecked against measurements", "r²SCAN+rVV10": -0.23, "rev-vdW-DF2": -0.18, "RPBE-D3": -0.19, "HSE06-D3": -0.2, "ωB97M-V": -0.22}, {"member": "Si(111), with one H on each top Si atom", "note": "0.9 per nm²; no bond to the surface; its class is unchecked against measurements", "r²SCAN+rVV10": -0.19, "rev-vdW-DF2": -0.16, "RPBE-D3": -0.17, "HSE06-D3": -0.2, "ωB97M-V": -0.2}], "agreement": {"margin": 0.05, "all methods": {"on_each_member's_sign": {"agree": 3, "disagree": 0}, "on_each_pair's_order": {"agree": 0, "disagree": 0, "too_close_to_tell": 3}}, "rev-vdW-DF2 against r²SCAN+rVV10": {"on_each_member's_sign": {"agree": 3, "disagree": 0}, "on_each_pair's_order": {"agree": 0, "disagree": 0, "too_close_to_tell": 3}, "mean_difference": 0.04, "mean_absolute_difference_as_percent_of_the_mean_size": 18.5, "mean_absolute_difference_in_changes_between_members_as_percent_of_their_mean_size": null}, "RPBE-D3 against r²SCAN+rVV10": {"on_each_member's_sign": {"agree": 3, "disagree": 0}, "on_each_pair's_order": {"agree": 0, "disagree": 0, "too_close_to_tell": 3}, "mean_difference": 0.03, "mean_absolute_difference_as_percent_of_the_mean_size": 13.8, "mean_absolute_difference_in_changes_between_members_as_percent_of_their_mean_size": null}, "HSE06-D3 against r²SCAN+rVV10": {"on_each_member's_sign": {"agree": 3, "disagree": 0}, "on_each_pair's_order": {"agree": 0, "disagree": 0, "too_close_to_tell": 3}, "mean_difference": 0.01, "mean_absolute_difference_as_percent_of_the_mean_size": 7.7, "mean_absolute_difference_in_changes_between_members_as_percent_of_their_mean_size": null}, "ωB97M-V against r²SCAN+rVV10": {"on_each_member's_sign": {"agree": 3, "disagree": 0}, "on_each_pair's_order": {"agree": 0, "disagree": 0, "too_close_to_tell": 3}, "mean_difference": 0.00333, "mean_absolute_difference_as_percent_of_the_mean_size": 4.6, "mean_absolute_difference_in_changes_between_members_as_percent_of_their_mean_size": null}}}]}